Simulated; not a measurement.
{"reaction": "Ni(CH2CHCH2)Cp + PH3 → Ni(CH2CHCH2)(PH2) + CpH", "what": "Protolysis in the gas: the PH2 of PH3 takes the place of Cp on Ni, and that leaves with its H.", "abbreviations": {"CpH": "cyclopentadiene, C5H6", "Cp": "cyclopentadienyl, C5H5", "CH2CHCH2": "allyl"}, "about": "One reaction of two uncharged molecules in the gas. The first is a precursor for atomic layer or chemical vapour deposition, a fragment of one or the product of its earlier exchanges, and the other a co-reactant, etchant, by-product or radical that it may meet. Such reactions run where doses overlap, and are only analogues of those on a surface. The reaction was listed by rule, so the same pair may react faster in another way, and its molecules may never have been made. Each is taken as a monomer, though some, such as BH3 and many of Al's, dimerise. Formulas show which atoms are joined, and no multiple bonds.", "method": {"program": "PySCF 2.15.1, in Gaussian basis sets with density fitting. Elements beyond Kr have scalar-relativistic core potentials, and lighter ones no relativity.", "search": "The learned potential OrbMol-v2 searched each molecule's shapes, conformers and spins. It sought the path from random guesses with the bonds half made, and by drawing the free molecules together, and followed each saddle down on both sides. Isomers of one complex are taken to interconvert freely.", "structures": "The lowest few forms of each molecule and the lowest path's saddles were relaxed in ωB97X-D3(BJ), in def2-TZVP with def2-SVP on C and H. So were that path's intermediates, and the reactants' complex and the deepest one where the potential binds them by over 34 kJ/mol, in one whole spin. That functional also gave the harmonic vibrations (by finite differences), the dipoles, the Mayer bond orders and the Hirshfeld charges, whose free atoms are spherical, spin-restricted Hartree–Fock ones.", "energies": "Single points on those structures in def2-TZVPD, with no counterpoise correction. ωB97M-V is the main method, and each molecule has the spin that is lowest in it. Open shells are unrestricted, and so is a singlet saddle, pair's complex or molecule with a partly filled d shell, where ωB97X-D3(BJ) finds that lower. Those states were tested for stability only in that functional, from which the others start. The d⁰ molecules of Cr, Ru and Os were tested too, unless a doubt says otherwise, but are taken as open shells only where all four functionals prefer that by 8 kJ/mol or more, since exact exchange favours it. Other singlet molecules are restricted and untested. r²SCAN has no exact exchange, and usually puts barriers too low. Spin–orbit coupling is left out, but for the levels of free O, OH and halogen atoms, which are from separate first-order PBE0 runs in our DFT code.", "CCSD(T)": "On restricted Hartree–Fock orbitals with a frozen core, in def2-TZVPP, plus MP2's change on going to def2-QZVPP. It isn't extrapolated to a complete basis. Transition metals' outer s and p shells, and the d shells of Ga to Br and In to I, are correlated in these valence bases with no counterpoise correction, which overbinds their saddles and complexes (by up to 26 kJ/mol, or 39%, in a few tests in MP2).", "thermal_terms": "Ideal gases at 1 bar, of rigid rotors with unscaled harmonic vibrations, each in one conformer. The entropy of modes under about 100 cm⁻¹ is damped by Grimme's formula. All the methods share these terms.", "rates": "Transition-state theory from the free reactants over each saddle, with Eckart's tunnelling. That is in series with their meeting, as hard spheres 5 Å across, and with the products' parting, by detailed balance with such a meeting (or for a single product, with its falling apart at kT/h). They're forward rates, in the limit of high pressure, with any complex in a steady state. An error of 10 kJ/mol changes one eightfold at 300 °C. The shared entropies' error can be tenfold too, and isn't in the spread."}, "known_errors": ["Against measurements on small molecules, ωB97M-V missed three of our five marks. Its reaction enthalpies are off by 7 kJ/mol on average (8%) in 27 cases with no transition metal, which passed, and by 20 (24%) in 14 with one, which missed. Its 16 rates of abstraction are off threefold on average, which passed. Its 12 other rates are off twentyfold, and their changes between like cases by 106%, which missed. The worst are its only two of transition metals: Ti(NMe2)4 with NH3 is ten million times too slow, for no known reason, and Fe(CO)4 with H2, which changes spin, 20,000 times too fast. Its 20 activation energies are off by 7 kJ/mol (42%), which missed. In that order CCSD(T), which lacks that Ti case, is off by 6%, 16%, elevenfold, eightfold and 21%. Four more cases have no calculated rate. Nearly all the rates are of silanes and germanes, and none is of Mo, W, Ru, Rh or Ir, nor of an exchange between centres, a silylation, an addition to an oxo or a transfer of O.", "In 47 random cases with a rate, most of them small, a separate search from other random starts gave one over ten times higher in 1 (2%), by 300,000 times, and over ten times lower in 2.", "DFT refines only the potential's lowest saddle for a stage, unless that fails. "], "molecules": {"Ni(CH2CHCH2)Cp": {"spin": "singlet", "reacting_bonds": ["Ni–C 2.08 Å, order 0.43; summed over that group's 5 donor atoms, 1.74"], "charges_e": ["Ni +0.10"], "dipole_D": 0.98, "symmetry_number": 1}, "PH3": {"spin": "singlet", "reacting_bonds": ["H–P 1.42 Å, order 0.98"], "dipole_D": 0.72, "symmetry_number": 3}, "Ni(CH2CHCH2)(PH2)": {"spin": "singlet", "reacting_bonds": ["Ni–P 2.14 Å, order 1.01"], "charges_e": ["Ni +0.11"], "dipole_D": 3.08, "symmetry_number": 1}, "CpH": {"spin": "singlet", "reacting_bonds": ["H–C 1.11 Å, order 0.92"], "dipole_D": 0.49, "symmetry_number": 2}}, "reaction_enthalpy_at_298_K_kJ_mol": {"ωB97M-V": 137.3, "PW6B95-D3(BJ)": 135.5, "PBE0-D3(BJ)": 125.4, "r²SCAN-D4": 136.5, "CCSD(T)": 165.9, "range": "40.5 kJ/mol, 29% of their mean size", "signs": "agree"}, "of_which_zero_point_kJ_mol": 4.1, "reaction_entropy_at_298_K_J_mol_K": 40.4, "ωB97M-V_reaction_free_energy_at_1_bar_kJ_mol": {"100 °C": 122.0, "200 °C": 117.7, "300 °C": 113.4, "400 °C": 109.0}, "paths": [{"whole_spin": "singlet", "tries": 144, "path": "The lowest found. A lower one may exist.", "stages": [{"saddle_between": "the reactants' complex and the products' complex, by descents on the potential, whose saddle is like this one", "imaginary_mode_cm-1": "1162i", "enthalpy_over_the_free_reactants_at_298_K_kJ_mol": {"ωB97M-V": 102.8, "PW6B95-D3(BJ)": 95.7, "PBE0-D3(BJ)": 67.9, "r²SCAN-D4": 68.4, "range": "34.9 kJ/mol, 42% of their mean size", "signs": "agree"}, "of_which_zero_point_kJ_mol": -0.8, "entropy_at_298_K_J_mol_K": -152.8, "parting": ["Ni–C 2.12 Å, order 0.43; summed over that group's 5 donor atoms, 0.71", "H–P 1.72 Å, order 0.45"], "forming": ["Ni–P 2.16 Å, order 0.81", "H–C 1.36 Å, order 0.46"], "other_bonds_between_the_two": ["C–P 2.92 Å, order 0.15"], "charge_on_the_first_reactants_atoms_e": -0.04, "structure_Å": "Ni 0.00 0.00 0.00; C -1.94 -0.05 0.42; H -2.36 -0.55 -0.46; H -2.50 0.83 0.76; C -1.20 -0.80 1.37; H -1.08 -0.41 2.39; C -0.34 -1.81 0.92; H -0.59 -2.39 0.03; H 0.37 -2.27 1.61; C 2.64 0.56 0.49; H 2.80 0.46 1.57; C 2.04 -0.46 -0.37; H 2.00 -1.52 -0.13; C 2.03 0.06 -1.67; H 1.72 -0.48 -2.57; C 2.54 1.41 -1.64; H 2.94 1.91 -2.53; C 3.01 1.63 -0.28; H 3.45 2.56 0.08; P -0.26 1.93 -0.93; H 1.38 2.09 -1.44; H -1.18 2.82 -0.34; H -0.93 1.79 -2.17"}], "lowest_complexes_found": [{"what": "the products' complex", "enthalpy_over_the_free_reactants_at_298_K_kJ_mol": {"ωB97M-V": 30.3, "PW6B95-D3(BJ)": 35.9, "PBE0-D3(BJ)": 15.1, "r²SCAN-D4": 17.3, "range": "20.8 kJ/mol, 84% of their mean size", "signs": "agree"}, "entropy_at_298_K_J_mol_K": -154.8, "parting": ["Ni–C 2.06 Å, order 0.49; summed over that group's 5 donor atoms, 1.02", "H–P 2.60 Å, order 0.02"], "forming": ["Ni–P 2.22 Å, order 0.83", "H–C 1.10 Å, order 0.92"], "other_bonds_between_the_two": ["C–P 2.78 Å, order 0.19", "C–P 2.86 Å, order 0.14"], "charge_on_the_first_reactants_atoms_e": 0.12}]}], "rates": {"°C": [100, 200, 300, 400], "log10_rate_constant_cm3_per_molecule_and_s": {"ωB97M-V": [-28.8, -25.6, -23.4, -21.9], "PW6B95-D3(BJ)": [-27.8, -24.8, -22.8, -21.4], "PBE0-D3(BJ)": [-24.9, -21.8, -20.3, -19.2], "r²SCAN-D4": [-26.5, -22.4, -20.4, -19.3], "range": [3.9, 3.8, 3.1, 2.7]}, "ωB97M-V_log10_chance_per_collision": [-19.4, -16.3, -14.2, -12.7], "ωB97M-V_limited_at_300_°C_by": "a saddle", "ωB97M-V_tunnelling_factor_at_the_highest_saddle": [1.0, 1.0, 1.0, 1.0]}, "doubts": ["Some of these results are doubtful; see the notes after them."], "notes_on_the_results": {"doubts": ["CCSD(T) is unsure for Ni(CH2CHCH2)Cp, whose T1 diagnostic is 0.048.", "CCSD(T) is unsure for Ni(CH2CHCH2)(PH2), whose T1 diagnostic is 0.063."]}, "run_times": ["search over shapes, conformers and spins, with the learned potential OrbMol-v2, 4 runs (4 to 19 atoms): 14 to 191 s each on 4 vCPUs (AMD EPYC, Intel Xeon).", "ωB97X-D3(BJ) relaxations and vibrations, and single points in four functionals, in PySCF, 2 runs (12 to 19 atoms): 1,217 to 1,574 s each on 8 vCPUs (AMD EPYC, Intel Xeon).", "ωB97X-D3(BJ) relaxations and vibrations, and single points in four functionals, in PySCF, 2 runs (4 to 11 atoms): 21 to 154 s each on 4 vCPUs (AMD EPYC).", "search for a reaction's path, with the learned potential OrbMol-v2, 2 runs (23 atoms): 833 to 1,239 s each on 16 vCPUs (AMD EPYC).", "ωB97X-D3(BJ) saddle search and vibrations, and single points in four functionals, in PySCF (23 atoms): 3,487 s on 8 vCPUs (AMD EPYC).", "ωB97X-D3(BJ) relaxation of a complex, its vibrations, and single points in four functionals, in PySCF (23 atoms): 2,691 s on 8 vCPUs (AMD EPYC).", "CCSD(T) in a triple-zeta basis, and MP2 in that and a quadruple-zeta one, in PySCF (19 atoms): 6,221 s on 32 vCPUs (AMD EPYC).", "CCSD(T) in a triple-zeta basis, and MP2 in that and a quadruple-zeta one, in PySCF (4 atoms): 7 s on 4 vCPUs (AMD EPYC).", "CCSD(T) in a triple-zeta basis, and MP2 in that and a quadruple-zeta one, in PySCF (12 atoms): 3,045 s on 16 vCPUs (AMD EPYC).", "CCSD(T) in a triple-zeta basis, and MP2 in that and a quadruple-zeta one, in PySCF (11 atoms): 295 s on 8 vCPUs (AMD EPYC)."]}